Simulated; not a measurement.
{"formula": "Ca2ScRh7P3", "space_group": "I-4m2", "property": "plasma frequency and Fermi velocity", "method": {"name": "r²SCAN", "program": "The DFT code and BoltzTraP2 26.3.1", "known_error": "In our tests on 28 metals, its plasma frequencies missed the measured ones by 13% in the median and were mostly too high, most of all in the magnets Fe and FeSn, at 1.7 and 2.6 times the measured."}, "notes": ["BoltzTraP2 interpolated the bands from 641 irreducible k-points. The sums over the Fermi surface are at 300 K, without spin–orbit coupling. The plasma frequency is Drude's, unscreened. All electrons are taken to have one mean free path λ, which isn't calculated. Correlations that make electrons heavier are left out."], "structure": {"cell": {"a": 4.001, "c": 26.205}, "sites": [["Ca", "4e", 0, 0, 0.1632], ["Sc", "2a", 0, 0, 0], ["Rh", "2b", 0, 0, 0.5], ["Rh", "4e", 0, 0, 0.2886], ["Rh", "4f", 0, 0.5, 0.0752], ["Rh", "4f", 0, 0.5, 0.5749], ["P", "2c", 0, 0.5, 0.25], ["P", "4e", 0, 0, 0.3793]], "relaxed_in": "r²SCAN", "starting_structure": "a guess, made by putting other elements into another crystal's structure, and relaxing or resizing it with learned potentials"}, "values": {"plasma_frequency_eV": 3.21, "rms_fermi_velocity_1e5_m_per_s": 3.58, "resistivity_times_mean_free_path_1e-16_ohm_m2": 18.5, "lowest_plasma_frequency_eV": 1.84, "highest_plasma_frequency_eV": 3.71, "resistivity_times_mean_free_path_along_best_axis_1e-16_ohm_m2": 13.9, "resistivity_times_mean_free_path_along_worst_axis_1e-16_ohm_m2": 54.1}, "ground_state": {"method": "r²SCAN", "program": "dft", "energy_above_hull_meV_per_atom": 0, "magnetic_order": "none"}, "notes_on_the_results": {"notes": ["The plasma frequency is 3.71 eV in the ab plane and 1.84 along c, with a root mean square of 3.21. On their own k-mesh, these sums have 0.50 states per eV and atom at the Fermi level.", "The resistivity times λ is 13.9 × 10⁻¹⁶ Ω m² in the ab plane and 54.1 along c, with a harmonic mean of 18.5."]}, "run_times": {"this_property": ["r²SCAN single point with band energies (13 atoms, 200 k-points, bands at 51 k-points): 29 s on 4 vCPUs (AMD EPYC).", "r²SCAN single point with band energies, 6 runs (13 atoms, 200 k-points): from 15 s (bands at 106 k-points) to 53 s (bands at 641 k-points) on 16 vCPUs (AMD EPYC), summing to 3.6 min.", "BoltzTraP2, band interpolation and Boltzmann transport, 4 runs (13 atoms, 9 bands): from 3 s (51 irreducible k-points) to 7 s (641 irreducible k-points) on 4 vCPUs (AMD EPYC), summing to 18 s.", "Together these used 61 vCPU-minutes."]}}